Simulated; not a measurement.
{"formula": "LaAu2Al4Ge", "space_group": "P4/nmm", "property": "orbital make-up of the electronic states", "method": {"name": "r²SCAN, with Löwdin's projections of the states", "program": "our DFT code", "known_error": "In our tests on 61 crystals, our DFT code and VASP agreed within 0.05 eV on a centre and 1 point on a share nine times in ten, but another choice of orbitals often changes a share by 10 to 60% of itself, and typically moves a centre by 0.1 eV, or by 0.3 for an early metal's d and 0.7 for a metal's p."}, "notes": ["Our DFT code projects the states on free atoms' orbitals, made orthogonal by Löwdin's method, and our own script averages over energy, so counts and shares are approximate.", "A shell's centre is the mean energy of the middle 80% of its filled states, over all its element's atoms, and its marks are the means around their 10% and 90% points. Its count includes its share of the bonds, so a formally empty shell has one too.", "Energies are from the Fermi level, and states are counted down to −12 eV, or −17 for La 5d, Al 3p, Ge 4s and Ge 4p. A shell may have gaps between its marks, so its centre is a mean and needn't be a level. Weight in a distant band can pull a mark far out, and the centre too.", "Densities of states are of both spins, and are converged to about 5%, except beside narrow peaks and in dips. Those at the Fermi level are averaged over about 0.1 eV, so beside a steep edge they take in its tail.", "The rest of the states lies in shells that aren't named, such as most elements' outer s, or in no orbital, as between the atoms. Most metals' empty p shells aren't projected on, so their neighbours' counts and shares take in part of that weight.", "The d shell of La is wide enough to take in part of the neighbours' states, so its weight in the filled states and at the Fermi level can be too high.", "The f shell of La is empty in the free atom, so its count is mixed in from other states, and its weight in the filled states and at the Fermi level depends much on the projection.", "These states are calculated without spin–orbit coupling, which would split Au 5d."], "values": {"filled_shells": {"La 5d": {"electrons_per_atom": 2.2, "centre_eV": -2.79, "lower_mark_eV": -7.5, "upper_mark_eV": -0.5}, "La 4f": {"electrons_per_atom": 0.2, "centre_eV": -1.79, "lower_mark_eV": -5.7, "upper_mark_eV": -0.2}, "Au 5d": {"electrons_per_atom": 9.5, "centre_eV": -6.34, "lower_mark_eV": -7.4, "upper_mark_eV": -4.9}, "Al 3p": {"electrons_per_atom": 2.2, "centre_eV": -4.09, "lower_mark_eV": -8.8, "upper_mark_eV": -1.0}, "Ge 4s": {"electrons_per_atom": 1.3, "centre_eV": -9.23, "lower_mark_eV": -10.8, "upper_mark_eV": -3.9}, "Ge 4p": {"electrons_per_atom": 3.1, "centre_eV": -3.45, "lower_mark_eV": -6.8, "upper_mark_eV": -1.2}}, "states_at_the_fermi_level_per_eV_per_atom": 0.19, "mean_states_per_eV_per_atom_in_ranges_from_the_fermi_level": {"−1.5 to 0 eV": 0.31, "−0.3 to 0 eV": 0.22, "0 to 0.3 eV": 0.2, "0 to 1.5 eV": 0.34}, "shares_at_the_fermi_level_percent": {"Al 3p": 38, "La 5d": 19, "Ge 4p": 12, "La 4f": 8, "Au 5d": 4, "Ge 4s": 1, "the rest": 19}, "states_at_the_fermi_level_per_eV_per_atom_of_its_element": {"La 5d": 0.29, "La 4f": 0.12, "Au 5d": 0.029, "Al 3p": 0.14, "Ge 4s": 0.014, "Ge 4p": 0.19}}, "structure": {"origin_choice": 2, "cell": {"a": 6.13, "c": 8.302}, "sites": [["La", "2a", 0.75, 0.25, 0], ["Au", "2b", 0.75, 0.25, 0.5], ["Au", "2c", 0.25, 0.25, 0.1577], ["Al", "8j", 0.0032, 0.0032, 0.3264], ["Ge", "2c", 0.25, 0.25, 0.8501]], "relaxed_in": "r²SCAN", "starting_structure": "a guess, made by putting other elements into another crystal's structure, and relaxing or resizing it with learned potentials"}, "ground_state": {"method": "r²SCAN", "program": "our DFT code", "energy_above_hull_meV_per_atom": 0, "magnetic_order": "none"}, "notes_on_the_results": {"notes": ["Within 1.5 eV of the Fermi level the density of states, per eV and atom and averaged over about 0.1 eV, is highest (0.75) at the upper end of that range. Within 1.5 eV of the Fermi level it is lowest (0.16) at +0.30 eV."]}, "run_times": {"this_property": ["Our DFT code, r²SCAN single point with density of states (16 atoms, 180 k-points, 968-point k-mesh for the density of states): 30 s on 16 vCPUs (AMD EPYC)."]}}